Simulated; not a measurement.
{"step": "CH2N* → CH2* + N*", "face": "Al₃Ti(110)", "method": "r²SCAN+rVV10 single points in two plane-wave PAW programs, our DFT code and VASP 6.6.1 (at 600 eV, mostly on its GW or hard potentials, with real-space projectors and from a rough start in RPBE), on a saddle and the minima on its two sides, as rev-vdW-DF2 made them from a learned potential's path. They share the slab of 84 atoms, the k-mesh and the smearing. Both values are without spin, so that they can be compared. rev-vdW-DF2 found no moment at the saddle, though r²SCAN may have a lower, magnetic state. The minima needn't be the lowest states of the reactants and products, and a star marks what is adsorbed. This tests the programs, and says nothing of the functional's own error.", "bonded": {"before": "C to 1 Ti; N to 2 Al and 1 Ti", "top": "C to 2 Al and 1 Ti; N to 2 Al and 1 Ti", "after": "C to 2 Al; N to 2 Al and 1 Ti"}, "top_above_the_minimum_before_it_eV": {"our DFT code": 1.166, "VASP": 1.158, "difference": "0.008 eV, 0.7% of their mean size"}, "top_above_the_minimum_after_it_eV": {"our DFT code": 1.453, "VASP": 1.445, "difference": "0.008 eV, 0.6% of their mean size"}, "run_times": ["r²SCAN+rVV10 single point on a slab in our DFT code, with a search for lower electronic states, 3 runs (88 atoms): 105 to 501 s each on 16 vCPUs (AMD EPYC, Intel Xeon)."]}